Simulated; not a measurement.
{"formula": "MnRh3In2", "space_group": "P-3m1", "property": "magnetocrystalline anisotropy and orbital moments", "method": {"name": "r²SCAN with spin–orbit coupling, in the projected form, by second variation, summed by tetrahedra", "program": "dft", "known_error": "On 20 ferromagnetic metals in our tests, given their measured structures and orders, it had the measured easy direction for 16 and the anisotropy constant within a factor of two for 10, but another order can reverse its sign. r²SCAN has no unique form for spins that can tilt. On 60 random magnets with small cells, in the DFT code but with smearing, older PAW data and coarser k-meshes, the spin–orbit part in its multicollinear form, which we trust less, differed from the projected form's by a median of 21%, and had the other sign for 6. In the projected form, second variation came within 10% of self-consistent runs for 56 of the 58 of those that had both."}, "notes": ["The anisotropy is for 0 K, and includes the dipolar energy. We haven't tested the orbital moments against measurements.", "An element's sites are numbered as they come in the structure.", "The remaining notes are on the crystal's structure and ground state.", "r²SCAN can give a metal moments that are too large, or that the real one lacks, and can choose the wrong order."], "caution": "Some of these results are doubtful; see the notes after them.", "values": {"anisotropy_constant_MJ_per_m3": -0.0061, "anisotropy_energy_meV_per_magnetic_atom": -0.0036, "easy_plane_at_right_angles_to": "c", "direction_is_clear_of_the_k_point_error": false, "spin_magnetisation_T": 0.59, "orbital_moments_μB": {"spins along c": {"Mn": 0.019, "Rh1": 0.012, "Rh2": 0.001}, "spins along a": {"Mn": 0.018, "Rh1": 0.003, "Rh2": 0.009}}}, "structure": {"cell": {"a": 4.456, "c": 5.471}, "sites": [["Mn", "1a", 0, 0, 0], ["Rh", "1b", 0, 0, 0.5], ["Rh", "2d", "1/3", "2/3", 0.1684], ["In", "2d", "1/3", "2/3", 0.6776]], "relaxed_in": "r²SCAN", "starting_structure": "a guess, made by putting other elements into another crystal's structure, and relaxing or resizing it with learned potentials"}, "ground_state": {"method": "r²SCAN", "program": "dft", "energy_above_hull_meV_per_atom": 0, "magnetic_order": "ferromagnetic"}, "notes_on_the_results": {"notes": ["Spin–orbit coupling is added to the collinear state by second variation. In r²SCAN the spin moments within atomic spheres are Mn 4.10, Rh1 0.21, Rh2 0.25 μB.", "The spins come out lying in the plane at right angles to c. Along c they cost 0.0036 meV per magnetic atom more, so K = −0.0061 MJ/m³, to within about 0.0178 from the k-points and how they are summed. K is too near its error, so which direction is easier isn't settled.", "In meV per magnetic atom, the energy along a less that along c is made of +0.0270 from spin–orbit coupling in second variation with smearing, −0.0065 from removing the smearing and −0.0241 from the dipolar fields between the atoms (without a sample's shape). Half the change in each element's spin–orbit energy is Mn −0.0023, Rh +0.0242, In +0.0055. That splits what two elements cause together equally between them, and would add up to the first part if second order were exact.", "Orbital moments are means over a site's atoms, projected on orthogonalised (Löwdin) atomic orbitals, in second variation, and positive where parallel to the atom's spin.", "The anisotropy field 2|K|/M would be 0.0260 T, but no field, magnetic hardness or energy product is given as a value, since K's sign isn't settled.", "The dipolar part is summed over the spin density of the run without spin–orbit coupling. It leaves out each atom's field on itself, taking an atom to be all the points that lie nearest to it. With touching spheres as the atoms, it would be −0.0238 meV per magnetic atom, in place of −0.0241.", "In its projected form, r²SCAN sees the spin density only along the direction that is being tested, so a tilt of the spins away from that direction has no exchange field.", "The finest k-mesh has 4,200 points. The directions' energies are summed on it by tetrahedra, which have no smearing but converge more slowly with the k-mesh. The density, the spin and orbital moments and the elements' shares have a Gaussian smearing of 0.1 eV. The PAW data and the cutoff, of 528 eV, are the defaults of the DFT code."]}, "run_times": {"this_property": ["r²SCAN single point (6 atoms, 525 k-points, spin-polarised): 16 s on 4 vCPUs (Intel Xeon).", "NumPy and SciPy, dipolar sum over the spin density: 3 s on 4 vCPUs (Intel Xeon).", "r²SCAN single point with force-theorem magnetic anisotropy, continued from the converged state (6 atoms, 525 k-points, 4,200-point k-mesh for the non-self-consistent bands, spin-polarised): 1.8 min on 4 vCPUs (Intel Xeon).", "Together these used 8.6 vCPU-minutes."]}}